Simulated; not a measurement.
{"material": "F-43m BN(110) on Pnma GeS(100)", "family": "junctions of semiconductors and insulators", "design": {"substrate": "GeS", "film": "BN F-43m", "fit": 1}, "method": "One abrupt interface between two stoichiometric slabs in vacuum, at 0 K, with the film strained to the substrate. Indices are on the axes of each space group's standard setting. Each crystal was relaxed beforehand in r²SCAN+rVV10 in VASP. The learned potential PET-MAD ranked its faces and endings, and with D3 chose the arrangement, and but for magnetic metals and some other magnets set the film's thinning and inner displacements and each slab's far face, which DFT holds as they are. r²SCAN+rVV10 in our DFT code (PAW, 480 eV, dipole correction) relaxed up to 6 Å on each side of the interface, and the same atoms of each slab alone, for up to three pairs of endings. The values are those of the pair with the highest work of separation less the cost of its two cuts, which is the potential's less what the bare slabs gain in DFT. Band edges are those of the unstrained bulk crystals in HSE06, plus any spin–orbit shift from r²SCAN in VASP, lined up by the atoms' potentials in each slab's middle, and followed to the interface along any field there.", "check_against_measurements": {"summary": "The valence offsets were compared with published measurements on 103 pairs, whatever face was measured, and the conduction offsets on 40, many of them derived from measured gaps. They were 0.91 and 0.93 eV off (root mean square). Half of the valence offsets were within 0.38 eV, but 19 missed by over 1 eV, and the worst by 3.9 eV. Sorted afterwards, those with a face that is said to be made neutral by a partly filled plane, or with a warning of a field, did no better than predicting no change, and those with a gap of over 6 eV were about 1.2 eV off. The work and the dipole are unchecked. About a fifth of the library was added after this comparison: most of its magnets, ordered alloys and semimetals, every crystal of over 24 atoms, and those with Pr, Nd or a noble gas.", "properties": {"valence offset": {"bar": "missed, with a mean error in a change of 0.92 eV, against a bar of 0.35 and 1.76 for predicting no change", "least_change_taken_as_resolved": "0.95 eV"}, "conduction offset": {"bar": "missed, with a mean error in a change of 0.70 eV, against a bar of 0.35 and 1.42 for predicting no change", "least_change_taken_as_resolved": "0.95 eV"}}}, "known_limit": "Our DFT code often warns that a k-mesh, which is shifted off Γ, lacks the crystal's symmetry. For 107 bulk crystals with that warning, the HSE06 gaps were within 0.1 eV of VASP's. Its effect on the slabs is untested.", "warnings": ["Nothing tests how far the two crystals would react in time, or whether this interface could be grown. Other faces, endings or oxygen contents can give very different values."], "substrate": {"formula": "GeS", "space_group": "Pnma", "lattice_lengths_A": [10.519, 3.602, 4.409], "face": "(100)", "cells_in_the_ending": 1, "outer_planes_before_relaxing": "GeS, GeS at 2.5 Å", "on_the_relaxed_bare_face": "each element's outermost atom lies at a depth of 0.0 Å for Ge and 0.3 Å for S", "hse06_gap_eV": 1.69, "r2scan_rvv10_gap_without_spin_orbit_coupling_eV": 1.3, "spin_orbit_coupling_included": true, "bare_ionisation_energy_eV": 5.16, "bare_electron_affinity_eV": 3.47}, "film": {"formula": "BN", "space_group": "F-43m", "lattice_lengths_A": [3.611, 3.611, 3.611], "face": "(110)", "cells_in_the_ending": 1, "outer_planes_before_relaxing": "BN, BN at 1.3 Å, BN at 2.6 Å", "on_the_relaxed_bare_face": "each element's outermost atom lies at a depth of 0.0 Å for N and 0.2 Å for B", "note": "The lattice lengths are the unstrained crystal's, and the bare levels the strained film's.", "hse06_gap_eV": 5.79, "r2scan_rvv10_gap_without_spin_orbit_coupling_eV": 4.96, "spin_orbit_coupling_included": false, "bare_ionisation_energy_eV": 8.03, "bare_electron_affinity_eV": 2.24}, "fit": "5 cells of BN(110) on 3 of GeS(100), with [001] along [010], in 47.6 Å² and 170 atoms; the film is strained by +3.6% and −0.2% in the plane and +0.1% along its normal", "values": {"valence_offset_eV": -2.77, "conduction_offset_eV": 1.33, "work_of_separation_J_per_m2": 0.38, "shortest_distance_across_A": 3.3, "interface_dipole_eV": 0.1, "alignment": "straddling (type I), with the lower conduction edge in GeS and the higher valence edge in GeS"}, "standard_errors": {}, "definitions": {"valence_offset_eV": "The film's valence edge less the substrate's.", "conduction_offset_eV": "The film's conduction edge less the substrate's.", "work_of_separation_J_per_m2": "The energy to part the interface into two relaxed slabs, with the film still strained.", "shortest_distance_across_A": "The shortest distance between an atom of the substrate and one of the film.", "interface_dipole_eV": "How far joining raises the film's levels against the substrate's, from where a common vacuum level puts them."}, "search": ["the learned potential PET-MAD, with D3's dispersion, relaxed 32 placings, and has a work of separation of 0.38 J/m² for this one", "GeS ends, before relaxing and in one cell of its face, in GeS, GeS at 2.5 Å", "BN ends, before relaxing and in one cell of its face, in BN, BN at 1.3 Å, BN at 2.6 Å"], "other_endings": [], "bonding": "shortest distance across 3.30 Å (N–S, the film's atom first); contacts within 1.17 times their covalent radii and 0.7 Å of both atoms' shortest: none", "structure": {"cell_A": [[3.602, 0.0, 0.0], [0.0, 13.228, 0.0], [0.0, 0.0, 53.76]], "symbols": "Ge S S Ge Ge S S Ge Ge S S Ge Ge S S Ge Ge S S Ge Ge S S Ge Ge S S Ge Ge S S Ge Ge S S Ge Ge S S Ge Ge S S Ge Ge S S Ge Ge S S Ge Ge S S Ge Ge S S Ge B N B N B N B N B N B N B N B N B N B N B N B N B N B N B N B N B N B N B N B N B N B N B N B N B N B N B N B N B N B N B N B N B N B N B N B N B N B N B N B N B N B N B N B N B N B N B N B N B N B N B N B N B N B N B N", "substrate_atoms": 60, "positions_from_the_learned_potential_A": [[2.7, 2.65, 7.12], [0.9, 4.25, 7.43], [2.7, 2.06, 9.46], [0.9, 0.46, 9.76], [2.7, 3.83, 12.49], [0.9, 2.24, 12.78], [2.7, 0.03, 14.85], [0.9, 1.63, 15.15], [2.7, 2.78, 17.75], [0.9, 4.38, 18.04], [2.7, 2.17, 20.11], [0.9, 0.58, 20.41], [2.7, 3.83, 23.01], [0.9, 2.24, 23.3], [2.7, 0.03, 25.37], [0.9, 1.63, 25.67], [2.71, 2.68, 28.42], [0.91, 4.28, 28.72], [2.71, 2.05, 30.74], [0.93, 0.43, 31.01], [2.7, 7.06, 7.12], [0.9, 8.66, 7.43], [2.7, 6.47, 9.46], [0.9, 4.87, 9.76], [2.7, 8.24, 12.49], [0.9, 6.64, 12.78], [2.7, 4.44, 14.85], [0.9, 6.03, 15.15], [2.7, 7.19, 17.75], [0.9, 8.79, 18.04], [2.7, 6.58, 20.11], [0.9, 4.99, 20.41], [2.7, 8.24, 23.01], [0.9, 6.64, 23.3], [2.7, 4.44, 25.37], [0.9, 6.03, 25.67], [2.7, 7.07, 28.4], [0.9, 8.68, 28.67], [2.7, 6.51, 30.74], [0.92, 4.9, 31.07], [2.7, 11.46, 7.12], [0.9, 13.07, 7.43], [2.7, 10.87, 9.46], [0.9, 9.28, 9.76], [2.7, 12.65, 12.49], [0.9, 11.05, 12.78], [2.7, 8.85, 14.85], [0.9, 10.44, 15.15], [2.7, 11.6, 17.75], [0.9, 13.2, 18.04], [2.7, 10.99, 20.11], [0.9, 9.4, 20.41], [2.7, 12.65, 23.01], [0.9, 11.05, 23.3], [2.7, 8.85, 25.37], [0.9, 10.44, 25.67], [2.71, 11.51, 28.33], [0.91, 13.11, 28.62], [2.69, 10.93, 30.66], [0.9, 9.33, 31.01], [3.04, 1.71, 46.43], [2.4, 3.04, 46.64], [1.43, 3.04, 45.43], [0.55, 1.71, 45.41], [3.23, 1.71, 44.08], [2.33, 3.04, 44.1], [1.43, 3.04, 42.83], [0.53, 1.71, 42.83], [3.23, 1.71, 41.55], [2.33, 3.04, 41.55], [1.43, 3.04, 40.28], [0.53, 1.71, 40.28], [3.23, 1.71, 39.0], [2.33, 3.04, 39.0], [1.43, 3.04, 37.72], [0.53, 1.71, 37.72], [3.23, 1.71, 36.47], [2.33, 3.04, 36.45], [1.44, 3.04, 35.14], [0.56, 1.71, 35.14], [3.05, 1.72, 34.13], [2.41, 3.04, 33.91], [3.04, 4.36, 46.43], [2.4, 5.68, 46.64], [1.43, 5.68, 45.43], [0.55, 4.36, 45.41], [3.23, 4.36, 44.08], [2.33, 5.68, 44.1], [1.43, 5.68, 42.83], [0.53, 4.36, 42.83], [3.23, 4.36, 41.55], [2.33, 5.68, 41.55], [1.43, 5.68, 40.28], [0.53, 4.36, 40.28], [3.23, 4.36, 39.0], [2.33, 5.68, 39.0], [1.43, 5.68, 37.72], [0.53, 4.36, 37.72], [3.23, 4.36, 36.47], [2.34, 5.68, 36.45], [1.44, 5.68, 35.14], [0.56, 4.36, 35.14], [3.05, 4.36, 34.12], [2.41, 5.68, 33.91], [3.04, 7.0, 46.43], [2.4, 8.33, 46.64], [1.43, 8.33, 45.43], [0.55, 7.0, 45.41], [3.23, 7.0, 44.08], [2.33, 8.33, 44.1], [1.43, 8.33, 42.83], [0.53, 7.0, 42.83], [3.23, 7.0, 41.55], [2.33, 8.33, 41.55], [1.43, 8.33, 40.28], [0.53, 7.0, 40.28], [3.23, 7.0, 39.0], [2.33, 8.33, 39.0], [1.43, 8.33, 37.72], [0.53, 7.0, 37.72], [3.23, 7.0, 36.47], [2.33, 8.33, 36.45], [1.44, 8.33, 35.14], [0.56, 7.0, 35.14], [3.05, 7.0, 34.13], [2.41, 8.33, 33.91], [3.04, 9.65, 46.43], [2.4, 10.97, 46.64], [1.43, 10.97, 45.43], [0.55, 9.65, 45.41], [3.23, 9.65, 44.08], [2.33, 10.97, 44.1], [1.43, 10.97, 42.83], [0.53, 9.65, 42.83], [3.23, 9.65, 41.55], [2.33, 10.97, 41.55], [1.43, 10.97, 40.28], [0.53, 9.65, 40.28], [3.23, 9.65, 39.0], [2.33, 10.97, 39.0], [1.43, 10.97, 37.72], [0.53, 9.65, 37.72], [3.23, 9.65, 36.47], [2.33, 10.97, 36.45], [1.44, 10.97, 35.14], [0.56, 9.65, 35.14], [3.05, 9.65, 34.13], [2.41, 10.97, 33.91], [3.04, 12.3, 46.43], [2.4, 0.39, 46.64], [1.43, 0.39, 45.43], [0.55, 12.3, 45.41], [3.23, 12.3, 44.08], [2.33, 0.39, 44.1], [1.43, 0.39, 42.83], [0.53, 12.29, 42.83], [3.23, 12.29, 41.55], [2.33, 0.39, 41.55], [1.43, 0.39, 40.28], [0.53, 12.29, 40.28], [3.23, 12.29, 39.0], [2.33, 0.39, 39.0], [1.43, 0.39, 37.72], [0.53, 12.29, 37.72], [3.23, 12.3, 36.47], [2.33, 0.39, 36.45], [1.44, 0.39, 35.13], [0.56, 12.29, 35.13], [3.05, 12.29, 34.12], [2.41, 0.39, 33.9]], "relaxed_positions_A": [[2.7, 2.65, 7.12], [0.9, 4.25, 7.43], [2.7, 2.06, 9.46], [0.9, 0.46, 9.76], [2.7, 3.83, 12.49], [0.9, 2.24, 12.78], [2.7, 0.03, 14.85], [0.9, 1.63, 15.15], [2.7, 2.78, 17.75], [0.9, 4.38, 18.04], [2.7, 2.17, 20.11], [0.9, 0.58, 20.41], [2.7, 3.83, 23.01], [0.9, 2.24, 23.3], [2.7, 0.03, 25.37], [0.9, 1.63, 25.67], [2.69, 2.73, 28.36], [0.88, 4.33, 28.71], [2.69, 2.06, 30.68], [0.9, 0.44, 30.91], [2.7, 7.06, 7.12], [0.9, 8.66, 7.43], [2.7, 6.47, 9.46], [0.9, 4.87, 9.76], [2.7, 8.24, 12.49], [0.9, 6.64, 12.78], [2.7, 4.44, 14.85], [0.9, 6.03, 15.15], [2.7, 7.19, 17.75], [0.9, 8.79, 18.04], [2.7, 6.58, 20.11], [0.9, 4.99, 20.41], [2.7, 8.24, 23.01], [0.9, 6.64, 23.3], [2.7, 4.44, 25.37], [0.9, 6.03, 25.67], [2.68, 7.11, 28.37], [0.88, 8.71, 28.65], [2.68, 6.54, 30.73], [0.89, 4.94, 31.04], [2.7, 11.46, 7.12], [0.9, 13.07, 7.43], [2.7, 10.87, 9.46], [0.9, 9.28, 9.76], [2.7, 12.65, 12.49], [0.9, 11.05, 12.78], [2.7, 8.85, 14.85], [0.9, 10.44, 15.15], [2.7, 11.6, 17.75], [0.9, 13.2, 18.04], [2.7, 10.99, 20.11], [0.9, 9.4, 20.41], [2.7, 12.65, 23.01], [0.9, 11.05, 23.3], [2.7, 8.85, 25.37], [0.9, 10.44, 25.67], [2.69, 11.58, 28.23], [0.9, 13.17, 28.54], [2.67, 11.0, 30.58], [0.88, 9.43, 30.95], [3.06, 1.72, 46.42], [2.42, 3.04, 46.63], [1.45, 3.04, 45.42], [0.58, 1.72, 45.4], [3.25, 1.72, 44.08], [2.35, 3.04, 44.09], [1.45, 3.04, 42.83], [0.55, 1.72, 42.83], [3.25, 1.72, 41.55], [2.35, 3.04, 41.55], [1.45, 3.04, 40.27], [0.55, 1.72, 40.27], [3.25, 1.72, 38.99], [2.35, 3.04, 38.99], [1.45, 3.04, 37.71], [0.55, 1.72, 37.71], [3.25, 1.72, 36.45], [2.35, 3.04, 36.45], [1.45, 3.04, 35.11], [0.57, 1.72, 35.13], [3.07, 1.72, 34.1], [2.42, 3.04, 33.91], [3.06, 4.36, 46.42], [2.42, 5.68, 46.63], [1.45, 5.68, 45.42], [0.58, 4.36, 45.4], [3.25, 4.36, 44.08], [2.35, 5.68, 44.09], [1.45, 5.68, 42.83], [0.55, 4.36, 42.83], [3.25, 4.36, 41.55], [2.35, 5.68, 41.55], [1.45, 5.68, 40.27], [0.55, 4.36, 40.27], [3.25, 4.36, 38.99], [2.35, 5.68, 38.99], [1.45, 5.68, 37.71], [0.55, 4.36, 37.71], [3.25, 4.36, 36.45], [2.35, 5.69, 36.45], [1.45, 5.68, 35.11], [0.57, 4.36, 35.13], [3.07, 4.36, 34.09], [2.42, 5.68, 33.9], [3.06, 7.01, 46.42], [2.42, 8.33, 46.63], [1.45, 8.33, 45.42], [0.58, 7.01, 45.4], [3.25, 7.01, 44.08], [2.35, 8.33, 44.09], [1.45, 8.33, 42.83], [0.55, 7.01, 42.83], [3.25, 7.01, 41.55], [2.35, 8.33, 41.55], [1.45, 8.33, 40.27], [0.55, 7.01, 40.27], [3.25, 7.01, 38.99], [2.35, 8.33, 38.99], [1.45, 8.33, 37.71], [0.55, 7.01, 37.71], [3.25, 7.01, 36.45], [2.35, 8.33, 36.44], [1.44, 8.33, 35.11], [0.57, 7.0, 35.13], [3.07, 7.01, 34.1], [2.42, 8.33, 33.9], [3.06, 9.65, 46.42], [2.42, 10.98, 46.63], [1.45, 10.98, 45.42], [0.58, 9.65, 45.4], [3.25, 9.65, 44.08], [2.35, 10.97, 44.09], [1.45, 10.97, 42.83], [0.55, 9.65, 42.83], [3.25, 9.65, 41.55], [2.35, 10.97, 41.55], [1.45, 10.97, 40.27], [0.55, 9.65, 40.27], [3.25, 9.65, 38.99], [2.35, 10.97, 38.99], [1.45, 10.97, 37.71], [0.55, 9.65, 37.71], [3.25, 9.65, 36.45], [2.35, 10.98, 36.45], [1.45, 10.97, 35.11], [0.57, 9.65, 35.13], [3.08, 9.65, 34.1], [2.42, 10.97, 33.9], [3.06, 12.3, 46.42], [2.42, 0.39, 46.63], [1.45, 0.39, 45.42], [0.58, 12.3, 45.4], [3.25, 12.3, 44.08], [2.35, 0.39, 44.09], [1.45, 0.39, 42.83], [0.55, 12.3, 42.83], [3.25, 12.3, 41.55], [2.35, 0.39, 41.55], [1.45, 0.39, 40.27], [0.55, 12.3, 40.27], [3.25, 12.3, 38.99], [2.35, 0.39, 38.99], [1.45, 0.39, 37.71], [0.55, 12.3, 37.71], [3.25, 12.3, 36.45], [2.35, 0.39, 36.44], [1.45, 0.39, 35.11], [0.58, 12.3, 35.13], [3.07, 12.3, 34.1], [2.42, 0.39, 33.9]], "largest_force_eV_per_A": 0.143}, "run_times": ["structure search with the learned potential PET-MAD and D3 (170 atoms): 535 s on 16 vCPUs (AMD EPYC).", "r²SCAN+rVV10 potentials and edges of a bulk crystal in our DFT code, 2 runs (2 to 8 atoms): 5 to 6 s each on 16 vCPUs (AMD EPYC, Intel Xeon).", "HSE06 band edges of a bulk crystal in our DFT code, 2 runs (2 to 8 atoms): 6 s each on 16 vCPUs (AMD EPYC).", "r²SCAN+rVV10 relaxation of a slab in our DFT code, 3 runs (60 to 170 atoms): 80 to 548 s each on 16 vCPUs (AMD EPYC).", "r²SCAN+rVV10 single point of a slab in our DFT code, 3 runs (60 to 170 atoms): 31 to 148 s each on 16 vCPUs (AMD EPYC)."]}